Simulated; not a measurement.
{"property": "local vibrational modes of a defect", "host": "4H-SiC", "formula": "SiC", "defect": "B on a site of C", "symbol": "B_C", "charge": "0", "space_group_of_the_host": "P6_3mc", "series": ["Local modes of an atom on a site of C in 4H-SiC", "Local modes of B_C in 4H-SiC, by charge", "Local modes of B_C(0) across hosts"], "method": "Every value is calculated by DFT, and not measured, in the plane-wave PAW program VASP 6.6.1, and is in the meta-GGA r²SCAN unless it's under another method's name. The cell has 160 sites, on the lattice of r²SCAN in our DFT code, with one mean-value k-point, a cutoff of 500 eV and the PAW files B_GW, C_GW_new and Si. Each run began with a rough one in PBEsol. The form and spin that it starts from were the lowest at this charge in HSE06, in a search of many sites, shapes and spins in our DFT code, on an earlier build, in which this charge is stable for some Fermi levels. That leaves out states whose carrier spreads into the host's bands. Such a search misses a lower form in about 4% of cases. r²SCAN relaxed that start, and moved the light atom (B#1) by ±0.02 Å along three axes. The other force constants began as the perfect supercell's in r²SCAN, with guessed springs for new bonds. Those that a local mode needs were then calculated, by further moves along it, until at least 95% of it lay along calculated moves. That analysis is by our own code. To compare methods, r²SCAN, the screened hybrid HSE06 and the GGAs PBEsol and RPBE were each set to relax the defect in a cell of 96 sites with one k-point, and to move one light atom there along its stiffest axis. All keep that one lattice. Each method's own would change its values. There is no dispersion term, spin–orbit coupling, temperature or zero-point expansion of the lattice.", "lab_check": "For modes of heavier atoms, r²SCAN passed a check against 45 measured lines in semiconductors, with none in an oxide. It found no mode for one. Its harmonic values of the rest were 2.0% off on average and 9% at worst, and its changes between defects in one host were 8% off, with the right sign in 269 of the 270 that were over 3%. HSE06 was about 2% off, and PBEsol and RPBE 3 to 4% too low. Over both H and heavier atoms, 45 isotope shifts were 4.6% off. Most of the measured lines were read in abstracts, reviews and tables, and no mode in a gap of the host's bands was among them.", "known_error": "Most defects' modes in such crystals differ by under 3% between this cell and a smaller one. But among those for which the smaller was given up, as here, they differed by up to 15%, and no cell larger than this one was tried. Harder PAW files at 950 eV changed 115 defects' modes by 0.5% on average and 7% at most. Moving every atom changed three defects' by at most 0.2%. A mode near a band's edge can count as local in one cell and not in another, and one can be missed if it's weakly localised, above all in a gap, or if it lies mostly on a displaced neighbour. Under 1,000 cm⁻¹ HSE06's values, which come from its forces, are now and then rough. ", "definitions": "A local mode here lies outside the perfect crystal's phonon bands (over 1% above their top, or in a gap and 2.5% clear of them), and has at least 30% of its kinetic energy on the light atoms and their neighbours. The defect's other atoms may have modes of their own, which are given apart, and only where they were calculated and lie over 2% above the bands. The point group is that of the atoms within about 3 Å of the defect, to 0.05 Å. Modes that it makes degenerate are given as one, at their mean, since the cell's shape and its k-points can split them, and can lower the point group too. Wavenumbers are harmonic unless they're called anharmonic, and are for each element's commonest isotope. Whether a mode shows in infrared absorption or Raman scattering isn't calculated. A light atom's force constants and own wavenumbers are with every other atom held, along its three principal axes, and aren't lines of a spectrum. Its quartiles are those of the wavenumbers among which its kinetic energy along that axis is shared once all atoms move. Inside the host's bands these are rough, since they rest mostly on the perfect crystal's force constants, and are no sharp lines. A small v is a vacancy.", "notes": ["A smaller cell, of 96 sites, was tried first and given up. A light atom's bond came out 1.9% off the search's."], "structure_in_r²SCAN": {"shape": "One B lies on a 4-fold site of C, with 4 Si at 1.92 to 1.98 Å.", "point_group": "within 0.15 Å of C3v", "atoms_Å": {"B#1": "0.000 0.000 0.000", "Si#2": "0.021 0.024 -1.921", "Si#3": "-1.578 -0.866 0.674", "Si#4": "1.622 -0.843 0.685", "Si#5": "0.041 1.852 0.700"}, "largest_force_left_eV/Å": 0.008}, "electrons_in_r²SCAN": {"net_spin_μB": 1, "moments_in_the_atoms'_spheres_μB": {"B#1": 0.17, "Si#5": 0.05}, "least_gap_within_one_spin_at_the_k_point_eV": 0.42, "energies_of_other_net_spins_above_it_unrelaxed_with_96_sites_and_one_k_point_eV": {"3 μB": 3.05}}, "top_of_the_host's_phonon_bands_in_r²SCAN": "956 cm⁻¹, from the force constants of a perfect cell of 160 sites. Those lack the long-range field of the longest longitudinal optical waves, which may lie higher, or in a gap. Without that field a gap among the optical bands can also close, and a mode in it then isn't listed.", "local_modes": "In r²SCAN none was found about B#1, whose motion is shared among the host's own modes, or only weakly localised.", "light_atoms_in_r²SCAN": [{"atom": "B#1", "neighbours_Å": {"Si#2": 1.921, "Si#3": 1.923, "Si#4": 1.952, "Si#5": 1.98}, "principal_axes": [{"axis": "-0.28 -0.25 0.93", "force_constant_eV/Å²": 25.7, "own_wavenumber_cm⁻¹": 796, "quartiles_cm⁻¹": [800, 860, 890]}, {"axis": "0.79 0.49 0.37", "force_constant_eV/Å²": 21.5, "own_wavenumber_cm⁻¹": 729, "quartiles_cm⁻¹": [740, 760, 820]}, {"axis": "-0.55 0.83 0.06", "force_constant_eV/Å²": 13.8, "own_wavenumber_cm⁻¹": 584, "quartiles_cm⁻¹": [470, 590, 620]}]}], "own_wavenumber_of_B#1_along_its_stiffest_axis": {"by_method_with_96_sites_and_one_k_point_cm⁻¹": {"r²SCAN": 761, "HSE06": 756, "PBEsol": 754, "RPBE": 759}, "methods'_range_as_%_of_their_mean": 0.8}, "bonds_by_method_with_96_sites_and_one_k_point_Å": {"mean from B#1 to Si#2, Si#3, Si#4 and Si#5": {"r²SCAN": 1.941, "HSE06": 1.95, "PBEsol": 1.934, "RPBE": 1.934}}, "host_crystal": {"primitive_cell_Å": ["3.0779 0.0000 0.0000", "-1.5390 2.6655 0.0000", "0.0000 0.0000 10.0772"], "supercell_matrices": {"160 sites": [[0, 4, 0], [2, -1, -1], [-5, -2, 0]], "96 sites": [[4, 2, 0], [-2, 2, 0], [1, 2, 1]]}}, "run_times": ["r²SCAN relaxation, force constants and local modes, in VASP, in the small cell (96 atoms): 1,563 s on 16 vCPUs (AMD EPYC).", "r²SCAN relaxation, force constants and local modes, in VASP, in the main cell (160 atoms): 3,941 s on 16 vCPUs (Intel Xeon).", "r²SCAN relaxation and displacements, in VASP, in the small cell (96 atoms): 1,014 s on 16 vCPUs (AMD EPYC).", "HSE06 relaxation and displacements, in VASP, in the small cell (96 atoms): 1,648 s on 32 vCPUs (AMD EPYC).", "PBEsol relaxation and displacements, in VASP, in the small cell (96 atoms): 255 s on 16 vCPUs (AMD EPYC).", "RPBE relaxation and displacements, in VASP, in the small cell (96 atoms): 511 s on 16 vCPUs (AMD EPYC).", "r²SCAN single point at another spin, in VASP, in the small cell (96 atoms): 171 s on 16 vCPUs (Intel Xeon)."]}